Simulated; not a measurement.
{"property": "nucleation of a metal on a surface: a small cluster, flat against heaped", "metal": "In", "atoms": 6, "substrate": "Ru(0001)", "series": ["In clusters on Ru(0001), by the number of atoms", "Clusters of 6 atoms on Ru(0001), by the metal", "Clusters of 6 In atoms, by the substrate"], "slab": "The slab was cut from the bulk crystal, and its lowest 32 atoms are held. Its cell has 64 atoms.", "method": "Plane-wave PAW DFT, with a dipole correction, a 3×3 k-mesh and 0.15 eV of Gaussian smearing, from which the energies are extrapolated to none. r²SCAN+rVV10 (cutoff 450 eV) chose the structures. RPBE (420 eV) and PBEsol (420 eV) relaxed those again wherever they give a value, with no wider search. Each of these has its own lattice constant, with r²SCAN+rVV10's c/a. In the DFT code each final energy had a search for lower electronic states with collinear spins, which doesn't try every magnetic order. There is no spin–orbit, zero-point or thermal term, and no vibrations were calculated. The free atom is in each method's lowest state, which needn't be the real atom's.", "search": "The learned potentials PET-MAD-S v1.6.0 and PET-OMat-S v1.0.0 (with D3) relaxed 200 random, grown and altered starts, and any that split or came within 4.3 Å of its periodic image was dropped. r²SCAN+rVV10 at 450 eV on a 2×2 k-mesh shifted off Γ began to relax 20 of their low structures, and went on with 8, of which 4 had the full settings. A potential also chose some of the relaxations' steps, but every structure here ends on DFT's own forces (at most 0.06 eV/Å, or 0.08 in the other relaxed methods).", "definitions": "A cluster is heaped if an atom sits on top of others, or stands over 1.2 Å above one and clearly further from the slab, so an upright one counts. Any other is called flat, and can be tilted, puckered or even three-dimensional. Either may be a saddle. One under which a bond of the slab has parted counts apart, as reacted. Reactions, alloying and defects weren't searched for. But for their difference, the energies are of the lower of flat and heaped, and a positive binding is a gain.", "known_errors": "This method missed our own marks against measurements. In r²SCAN+rVV10, dimers' binding on metals had a median error of 47% (0.09 eV; always guessing the measured median gives 34%), too strong in 6 of 14, with the right sign in 10 of 11 changes over 0.1 eV. Lone atoms' binding, nearly all on metals, had a median error of 26% (0.53 eV; always guessing the measured median gives 15%), too strong in 21 of 26, with the right sign in 48 of 62 changes over 0.1 eV. Whether the flat cluster of six is the lower gave the observed wetting in 50 of 59 pairs, and wrongly said 'wets' in 9 and 'does not wet' in 0, while guessing that metals alone are wetted gets 50. No nitride, silica or passivated face was among these. A search of twice the effort from another seed, on 25 random pairs of this sort, ended over 0.1 eV lower for 8 of 129 structures and as much higher for 1 (by at most 1.2 eV, or 11% of that one's binding against free atoms). It found 6 forms that the first hadn't, and missed 3. With a denser mesh (and a metal one layer thicker) or a wider sheet, the binding per atom of 12 clusters of four against free atoms moved by at most 0.09 eV (2%). Heaped less flat moved by at most 0.11 eV (10% of its mean size), but for one case whose new search missed the lowest heap, by 2.0 eV.", "doubts": ["Some of these results are doubtful; see the notes after them."], "energies_eV": {"heaped less flat, for the whole cluster (positive if flat is lower)": {"r²SCAN+rVV10": 1.38, "RPBE": 0.96, "PBEsol": 1.33}, "binding per atom, against lone adatoms": {"r²SCAN+rVV10": 0.17, "RPBE": 0.07, "PBEsol": 0.17}, "binding of the last atom, against a lone adatom": {"r²SCAN+rVV10": 0.39, "RPBE": 0.2, "PBEsol": 0.41}, "binding per atom, against free atoms": {"r²SCAN+rVV10": 3.7, "RPBE": 2.77, "PBEsol": 3.69}, "binding against two clusters, of 4 and 2 atoms": {"r²SCAN+rVV10": 0.56, "RPBE": 0.26, "PBEsol": 0.54}, "binding against two clusters, of 3 and 3 atoms": {"r²SCAN+rVV10": 0.41, "RPBE": 0.15, "PBEsol": 0.36}}, "agreement_on_the_sign": {"heaped less flat, for the whole cluster (positive if flat is lower)": "all 3 methods agree", "binding per atom, against lone adatoms": "all 3 methods agree"}, "changes_of_form": ["Of the heaped structures that r²SCAN+rVV10 followed, 6 came too near its periodic image. So the one that is given may be barely stable, or a saddle."], "structures_in_r²SCAN+rVV10": {"surface_cell_ang": [[10.79, 0.0], [5.39, 9.34]], "flat": {"shape": "planar", "raised_atoms": 0, "distances_between_neighbours_ang": [2.99, 2.99, 2.99, 2.99, 2.99, 2.99, 3.28, 3.29, 3.29], "each_atom's_nearest_in_the_slab_ang": ["Ru 2.77, Ru 2.77, Ru 2.99", "Ru 2.77, Ru 2.77, Ru 2.99", "Ru 2.77, Ru 2.77, Ru 3.00", "Ru 2.67, Ru 2.91, Ru 2.92", "Ru 2.67, Ru 2.91, Ru 2.92", "Ru 2.67, Ru 2.91, Ru 2.91"], "heights_over_the_clean_slab's_highest_atom_but_H_ang": [2.39, 2.39, 2.39, 2.35, 2.35, 2.35], "largest_move_of_a_slab_atom_but_H_ang": 0.07, "bader_charge_e": 1.32, "atoms'_Hirshfeld_moments_muB": [0.0, 0.0, 0.0, 0.0, 0.0, 0.0], "moment_of_the_cell_muB": 0.0, "work_function_eV": 4.48, "binding_within_the_cluster_lifted_off_and_frozen_eV": 8.36, "binding_of_that_frozen_cluster_to_the_slab_eV": 13.81, "distance_to_its_periodic_image_ang": 4.8, "atoms_from_its_middle_ang": ["In 0.00 1.89 0.02", "In 1.64 -0.95 0.02", "In -1.64 -0.95 0.02", "In -2.98 1.72 -0.02", "In 0.00 -3.45 -0.02", "In 2.99 1.73 -0.02"], "nearest_slab_atoms_ang": ["Ru -4.07 2.35 -2.38", "Ru 0.00 -4.70 -2.38", "Ru 4.07 2.35 -2.38", "Ru -2.72 0.00 -2.35", "Ru -1.36 -2.35 -2.35", "Ru 1.37 -2.35 -2.35", "Ru -1.35 2.36 -2.35", "Ru 2.72 0.00 -2.35", "Ru 1.36 2.36 -2.35", "Ru 0.00 0.00 -2.30"]}, "heaped": {"shape": "three-dimensional", "raised_atoms": 1, "distances_between_neighbours_ang": [2.91, 2.91, 2.94, 2.94, 3.17, 3.17, 3.2, 3.57, 3.57, 3.66], "each_atom's_nearest_in_the_slab_ang": ["Ru 2.64, Ru 2.83, Ru 3.01", "Ru 2.75, Ru 2.75, Ru 2.94", "Ru 2.64, Ru 2.83, Ru 3.01", "Ru 2.62, Ru 2.83, Ru 3.01", "Ru 2.62, Ru 2.83, Ru 3.01", "Ru 4.06"], "heights_over_the_clean_slab's_highest_atom_but_H_ang": [2.33, 2.32, 2.33, 2.32, 2.32, 3.88], "largest_move_of_a_slab_atom_but_H_ang": 0.06, "bader_charge_e": 1.24, "atoms'_Hirshfeld_moments_muB": [0.0, 0.0, 0.0, 0.0, 0.0, 0.0], "moment_of_the_cell_muB": 0.0, "work_function_eV": 4.21, "binding_within_the_cluster_lifted_off_and_frozen_eV": 8.35, "binding_of_that_frozen_cluster_to_the_slab_eV": 12.44, "distance_to_its_periodic_image_ang": 5.0, "atoms_from_its_middle_ang": ["In -0.02 2.10 -0.25", "In 3.13 1.81 -0.26", "In 1.81 -1.07 -0.25", "In -1.39 -2.65 -0.26", "In -2.99 0.12 -0.26", "In -0.53 -0.31 1.30"], "nearest_slab_atoms_ang": ["Ru -3.89 0.92 -2.59", "Ru -1.15 -3.82 -2.59", "Ru 2.94 -1.47 -2.60", "Ru 0.20 3.28 -2.60", "Ru 2.89 3.28 -2.58", "Ru 4.28 0.86 -2.58", "Ru -2.50 -1.44 -2.57", "Ru 0.17 -1.45 -2.54", "Ru -1.17 0.87 -2.53", "Ru 1.51 0.87 -2.53"]}}, "lone_adatom": {"binding_against_the_free_atom_eV": {"r²SCAN+rVV10": 3.52, "RPBE": 2.7, "PBEsol": 3.51}, "in_r²SCAN+rVV10": {"each_atom's_nearest_in_the_slab_ang": ["Ru 2.74, Ru 2.74, Ru 2.74"], "heights_over_the_clean_slab's_highest_atom_but_H_ang": [2.21], "largest_move_of_a_slab_atom_but_H_ang": 0.08, "bader_charge_e": 0.37, "atoms'_Hirshfeld_moments_muB": [0.0], "moment_of_the_cell_muB": 0.0, "work_function_eV": 4.76}}, "free_atom's_unpaired_electrons": {"r²SCAN+rVV10": 1.0, "RPBE": 1.0, "PBEsol": 1.0}, "clean_slab_in_r²SCAN+rVV10": {"work_function_eV": 5.15}, "other_runs": "Those of the lone adatom, the clean slab and the other references are in this pair's record of two atoms, and each smaller cluster's in its own.", "notes_on_the_results": {"doubts": ["With 4, 5 and 6 In a learned potential gave a lower structure that came too near its periodic image, such as an endless chain, so a larger cell may hold a lower and longer shape.", "The program questioned the state or energy of the lone adatom in r²SCAN+rVV10 (unconfirmed_nonmagnetic_state) and the heaped cluster of 5 in r²SCAN+rVV10 (unconfirmed_nonmagnetic_state)."]}, "run_times": ["search for a cluster's structures on the learned potential PET-MAD-S v1.6.0 (70 atoms): 320 s on 8 vCPUs (Intel Xeon).", "search for a cluster's structures on the learned potential PET-OMat-S v1.0.0 (70 atoms): 244 s on 8 vCPUs (Intel Xeon).", "r²SCAN+rVV10 points of a first look at a cluster (first steps chosen on PET-MAD-S v1.6.0, corrected to them), in the DFT code, 12 runs (70 atoms): 62 to 78 s each on 8 vCPUs (AMD EPYC).", "r²SCAN+rVV10 points of a first look at a cluster (first steps chosen on PET-OMat-S v1.0.0, corrected to them), in the DFT code, 8 runs (70 atoms): 57 to 76 s each on 8 vCPUs (AMD EPYC).", "r²SCAN+rVV10 points that relax a cluster (first steps chosen on PET-OMat-S v1.0.0, corrected to them), in the DFT code, 4 runs (70 atoms): 68 to 270 s each on 8 vCPUs (AMD EPYC).", "r²SCAN+rVV10 points that relax a cluster (first steps chosen on PET-MAD-S v1.6.0, corrected to them), in the DFT code (70 atoms): 231 s on 8 vCPUs (AMD EPYC).", "r²SCAN+rVV10 points that relax a cluster, with the search for lower states (first steps chosen on PET-MAD-S v1.6.0, corrected to them), in the DFT code (70 atoms): 669 s on 16 vCPUs (AMD EPYC).", "r²SCAN+rVV10 points that relax a cluster, with the search for lower states (first steps chosen on PET-OMat-S v1.0.0, corrected to them), in the DFT code, 3 runs (70 atoms): 512 to 1,472 s each on 16 vCPUs (AMD EPYC).", "RPBE points that relax a cluster, with the search for lower states (first steps chosen on PET-MAD-S v1.6.0, corrected to them), in the DFT code (70 atoms): 264 s on 16 vCPUs (Intel Xeon).", "PBEsol points that relax a cluster, with the search for lower states (first steps chosen on PET-MAD-S v1.6.0, corrected to them), in the DFT code (70 atoms): 339 s on 16 vCPUs (Intel Xeon).", "r²SCAN+rVV10 single points of a cluster lifted off its slab, with the search for lower states, in the DFT code, 2 runs (6 atoms): 174 to 260 s each on 8 vCPUs (AMD EPYC).", "RPBE points that relax a cluster, with the search for lower states (first steps chosen on PET-OMat-S v1.0.0, corrected to them), in the DFT code (70 atoms): 311 s on 16 vCPUs (AMD EPYC).", "PBEsol points that relax a cluster, with the search for lower states (first steps chosen on PET-OMat-S v1.0.0, corrected to them), in the DFT code (70 atoms): 322 s on 16 vCPUs (Intel Xeon 6975P-C)."]}